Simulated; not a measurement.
{"formula": "Ag4B9Se9", "space_group": "P-1", "property": "orbital make-up of the electronic states", "method": {"name": "r²SCAN, with Löwdin's projections of the states", "program": "our DFT code", "known_error": "In our tests on 61 crystals, our DFT code and VASP agreed within 0.05 eV on a centre and 1 point on a share nine times in ten, but another choice of orbitals often changes a share by 10 to 60% of itself, and typically moves a centre by 0.1 eV, or by 0.3 for an early metal's d and 0.7 for a metal's p."}, "notes": ["Our DFT code projects the states on free atoms' orbitals, made orthogonal by Löwdin's method, and our own script averages over energy, so counts and shares are approximate.", "A shell's centre is the mean energy of the middle 80% of its filled states, over all its element's atoms, and its marks are the means around their 10% and 90% points. Its count includes its share of the bonds, so a formally empty shell has one too.", "Energies are from the valence-band top, and states are counted down to −12 eV, or −17 for B 2p and Se 4p. A shell may have gaps between its marks, so its centre is a mean and needn't be a level. Weight in a distant band can pull a mark far out, and the centre too.", "The shares of the highest filled and the lowest empty state are means over any states that are degenerate with them. Those within 0.3 eV can differ, since a flatter band nearby can outweigh that state.", "These states are calculated without spin–orbit coupling, which would split Se 4p.", "The remaining notes are on the crystal's structure and ground state.", "r²SCAN puts Cu's and Ag's filled d levels too high, so such a compound's gap is typically 0.6 to 1.1 eV too narrow, and can close."], "caution": "Some of these results are doubtful; see the notes after them.", "values": {"filled_shells": {"Ag 4d": {"electrons_per_atom": 9.9, "centre_eV": -3.62, "lower_mark_eV": -4.8, "upper_mark_eV": -2.2}, "B 2p": {"electrons_per_atom": 2.4, "centre_eV": null, "lower_mark_eV": null, "upper_mark_eV": -2.3}, "Se 4p": {"electrons_per_atom": 4.3, "centre_eV": -3.19, "lower_mark_eV": -6.4, "upper_mark_eV": -0.9}}, "shares_within_0.3_eV_of_the_valence_band_top_percent": {"Se 4p": 72, "Ag 4d": 21, "B 2p": 4, "the rest": 3}, "shares_within_0.3_eV_of_the_conduction_band_bottom_percent": {"Se 4p": 24, "B 2p": 22, "Ag 4d": 3, "the rest": 51}, "shares_of_the_highest_filled_state_percent": {"Se 4p": 77, "Ag 4d": 19, "B 2p": 1, "the rest": 2}, "shares_of_the_lowest_empty_state_percent": {"Se 4p": 23, "B 2p": 16, "Ag 4d": 3, "the rest": 58}}, "structure": {"cell": {"a": 9.585, "b": 9.682, "c": 9.979, "alpha": 80.87, "beta": 84.36, "gamma": 86.18}, "sites": [["Ag", "2i", 0.0521, 0.4051, 0.1024], ["Ag", "2i", 0.391, 0.6179, 0.4934], ["Ag", "2i", 0.3922, 0.6076, 0.0501], ["Ag", "2i", 0.4001, 0.9117, 0.9065], ["B", "2i", 0.0491, 0.829, 0.5349], ["B", "2i", 0.0572, 0.9171, 0.3646], ["B", "2i", 0.0816, 0.9496, 0.644], ["B", "2i", 0.0927, 0.0939, 0.3715], ["B", "2i", 0.1092, 0.1153, 0.5423], ["B", "2i", 0.1666, 0.6631, 0.7748], ["B", "2i", 0.1728, 0.9569, 0.4806], ["B", "2i", 0.2959, 0.3107, 0.3684], ["B", "2i", 0.3442, 0.8483, 0.2568], ["Se", "2i", 0.1126, 0.6291, 0.5967], ["Se", "2i", 0.1545, 0.8314, 0.2079], ["Se", "2i", 0.1661, 0.8578, 0.8145], ["Se", "2i", 0.2198, 0.2117, 0.2332], ["Se", "2i", 0.2367, 0.5022, 0.8992], ["Se", "2i", 0.2444, 0.258, 0.5617], ["Se", "2i", 0.3756, 0.904, 0.4325], ["Se", "2i", 0.4313, 0.4502, 0.3031], ["Se", "2i", 0.488, 0.1845, 0.8655]], "relaxed_in": "r²SCAN", "starting_structure": "a guess, made by putting other elements into another crystal's structure, and relaxing or resizing it with learned potentials"}, "ground_state": {"method": "r²SCAN", "program": "our DFT code", "energy_above_hull_meV_per_atom": 0, "magnetic_order": "none"}, "notes_on_the_results": {"notes": ["Part of B 2p lies far down, among the s bands, which pull its lower mark down to −13.8 eV, and can pull its centre too, which comes out at −6.29 eV, so neither is given as a value.", "The rest of the states lies in shells that aren't named, such as most elements' outer s, or in no orbital, as between the atoms. At the conduction-band bottom it is so large that the named shells are a poor description. Most metals' empty p shells aren't projected on, so their neighbours' counts and shares take in part of that weight.", "The remaining notes are on the crystal's structure and ground state.", "The crystal's relaxation began in space group P1 with 44 atoms in the primitive cell, and ended within 0.03 Å of the higher symmetry of space group P-1."]}, "run_times": {"this_property": ["Our DFT code, r²SCAN single point with density of states (44 atoms, 3×3×3 k-mesh, 6×6×6 k-mesh for the density of states): 9.9 min on 16 vCPUs (AMD EPYC)."]}}